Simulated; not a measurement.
{"material": "Al0.75Sc0.25N with Hf on 6.25% of the cation sites and compensating vacancies on 2.08% of the cation sites, as a (0001) film at +3% biaxial strain", "wanted": "its permittivity, stiffness and piezoelectric constants", "series": ["Al0.75Sc0.25N with 3 Hf on cation sites and 1 cation vacancy, in a cell of 48 formula units, as a film: the strain changes", "Al0.75Sc0.25N with 3 X on cation sites and 1 cation vacancy, in a cell of 48 formula units, as a film at +3% strain: the element X changes"], "method": "Plane-wave PAW DFT, at 0 K, in a neutral periodic cell of 48 formula units, Al32Sc12Hf3N48, with a smooth cutoff centred at 570 eV. Structures were searched with the learned potential PET-MAD, and relaxed on the forces of r²SCAN+rVV10. The cations are in one fixed quasi-random arrangement. Vacancies and guest anions are on the lowest sites that a search of the stress-free phase found. The film is a bulk cell with no surfaces, whose plane is held at this strain from the same composition's stress-free wurtzite phase (positive is tensile). Its height is free.", "phases": {"wurtzite": {"not_found": "It had 1 of its 24 columns turn over. It ended with a mean buckling of 0.34 Å, 2 columns flat, and its atoms 0.14 Å rms sideways from their sites."}}, "run_times": ["one phase's search with PET-MAD, and its r²SCAN+rVV10 relaxations (95 atoms): 389 s on 4 vCPUs (AMD EPYC).", "one phase's search with PET-MAD, and its r²SCAN+rVV10 relaxations (95 atoms): 400 s on 8 vCPUs (AMD EPYC).", "one phase's r²SCAN+rVV10 relaxations in the DFT code as a clamped film, with starts and steps from PET-MAD (95 atoms): 185 s on 8 vCPUs (AMD EPYC)."]}